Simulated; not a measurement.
{"material": "P6₃mc CdS(10-10) on I-42m Ag₂ZnSnS₄(103)", "family": "junctions of semiconductors and insulators", "design": {"substrate": "Ag2ZnSnS4", "film": "CdS", "fit": 1}, "method": "One abrupt interface between two stoichiometric slabs in vacuum, at 0 K, with the film strained to the substrate. Indices are on the axes of each space group's standard setting. Each crystal was relaxed beforehand in r²SCAN+rVV10 in VASP. The learned potential PET-MAD ranked its faces and endings, and with D3 chose the arrangement, and but for magnetic metals and some other magnets set the film's thinning and inner displacements and each slab's far face, which DFT holds as they are. r²SCAN+rVV10 in our DFT code (PAW, 480 eV, dipole correction) relaxed up to 6 Å on each side of the interface, and the same atoms of each slab alone, for up to three pairs of endings. The values are those of the pair with the highest work of separation less the cost of its two cuts, which is the potential's less what the bare slabs gain in DFT. Band edges are those of the unstrained bulk crystals in HSE06, plus any spin–orbit shift from r²SCAN in VASP, lined up by the atoms' potentials in each slab's middle, and followed to the interface along any field there.", "check_against_measurements": {"summary": "The valence offsets were compared with published measurements on 103 pairs, whatever face was measured, and the conduction offsets on 40, many of them derived from measured gaps. They were 0.91 and 0.93 eV off (root mean square). Half of the valence offsets were within 0.38 eV, but 19 missed by over 1 eV, and the worst by 3.9 eV. Sorted afterwards, those with a face that is said to be made neutral by a partly filled plane, or with a warning of a field, did no better than predicting no change, and those with a gap of over 6 eV were about 1.2 eV off. The work and the dipole are unchecked. About a fifth of the library was added after this comparison: most of its magnets, ordered alloys and semimetals, every crystal of over 24 atoms, and those with Pr, Nd or a noble gas.", "properties": {"valence offset": {"bar": "missed, with a mean error in a change of 0.92 eV, against a bar of 0.35 and 1.76 for predicting no change", "least_change_taken_as_resolved": "0.95 eV"}, "conduction offset": {"bar": "missed, with a mean error in a change of 0.70 eV, against a bar of 0.35 and 1.42 for predicting no change", "least_change_taken_as_resolved": "0.95 eV"}}}, "known_limit": "Our DFT code often warns that a k-mesh, which is shifted off Γ, lacks the crystal's symmetry. For 107 bulk crystals with that warning, the HSE06 gaps were within 0.1 eV of VASP's. Its effect on the slabs is untested.", "warnings": ["Nothing tests how far the two crystals would react in time, or whether this interface could be grown. Other faces, endings or oxygen contents can give very different values."], "substrate": {"formula": "Ag2ZnSnS4", "space_group": "I-42m", "lattice_lengths_A": [5.451, 5.451, 12.152], "face": "(103)", "cells_in_the_ending": 1, "outer_planes_before_relaxing": "Ag, S at 0.5 Å, Zn at 0.8 Å, S at 1.1 Å", "on_the_relaxed_bare_face": "each element's outermost atom lies at a depth of 0.0 Å for S, 0.5 Å for Ag, 0.8 Å for Zn and 2.1 Å for Sn", "hse06_gap_eV": 1.32, "r2scan_rvv10_gap_without_spin_orbit_coupling_eV": 0.64, "spin_orbit_coupling_included": true, "bare_ionisation_energy_eV": 6.07, "bare_electron_affinity_eV": 4.75}, "film": {"formula": "CdS", "space_group": "P6_3mc", "lattice_lengths_A": [4.149, 4.149, 6.761], "face": "(10-10)", "cells_in_the_ending": 1, "outer_planes_before_relaxing": "CdS, CdS at 1.2 Å", "on_the_relaxed_bare_face": "each element's outermost atom lies at a depth of 0.0 Å for S and 0.7 Å for Cd", "note": "The lattice lengths are the unstrained crystal's, and the bare levels the strained film's.", "hse06_gap_eV": 2.19, "r2scan_rvv10_gap_without_spin_orbit_coupling_eV": 1.59, "spin_orbit_coupling_included": true, "bare_ionisation_energy_eV": 6.72, "bare_electron_affinity_eV": 4.53}, "fit": "4 cells of CdS(10-10) on 2 of Ag₂ZnSnS₄(103), with [2-423] along [3-1-1], in 111.0 Å² and 208 atoms; the film is strained by +2.9% and −3.9% in the plane and +0.3% along its normal", "values": {"valence_offset_eV": -0.72, "conduction_offset_eV": 0.15, "work_of_separation_J_per_m2": 0.58, "shortest_distance_across_A": 2.32, "interface_dipole_eV": -0.07, "alignment": "between types I and II, as the two conduction edges are nearly level"}, "standard_errors": {}, "definitions": {"valence_offset_eV": "The film's valence edge less the substrate's.", "conduction_offset_eV": "The film's conduction edge less the substrate's.", "work_of_separation_J_per_m2": "The energy to part the interface into two relaxed slabs, with the film still strained.", "shortest_distance_across_A": "The shortest distance between an atom of the substrate and one of the film.", "interface_dipole_eV": "How far joining raises the film's levels against the substrate's, from where a common vacuum level puts them."}, "search": ["the learned potential PET-MAD, with D3's dispersion, relaxed 32 placings of 2 pairs of endings, and has a work of separation of 0.59 J/m² for this one", "Ag₂ZnSnS₄ ends, before relaxing and in one cell of its face, in Ag, S at 0.5 Å, Zn at 0.8 Å, S at 1.1 Å", "CdS ends, before relaxing and in one cell of its face, in CdS, CdS at 1.2 Å"], "other_endings": ["in the same DFT with Ag₂ZnSnS₄ ending in SnS, S at 0.6 Å, Ag at 1.1 Å, S at 1.6 Å, which ranks 0.06 J/m² behind: valence offset −0.84 eV, conduction offset +0.03 eV, dipole −0.28 eV and work of separation 0.52 J/m², with a bare ionisation energy of 6.16 eV for Ag₂ZnSnS₄ and S–Sn nearest across (its joined cell's furthest atom, of S, moved 1.13 Å)"], "bonding": "shortest distance across 2.32 Å (S–Zn, the film's atom first); contacts within 1.17 times their covalent radii and 0.7 Å of both atoms' shortest: S–Zn 1.8 per nm² at 2.32–2.45 Å, S–Ag 2.7 per nm² at 2.46–2.79 Å, Cd–S 3.6 per nm² at 2.49–2.82 Å, Cd–Ag 1.8 per nm² at 3.01–3.22 Å", "structure": {"cell_A": [[2.725, 10.186, 0.0], [-10.901, 0.0, 0.0], [0.0, 0.0, 56.0]], "symbols": "S Sn S Ag S Zn S Ag S Sn S Ag S Zn S Ag S Sn S Ag S Zn S Ag S Sn S Ag S Zn S Ag S Sn S Ag S Zn S Ag S Sn S Ag S Zn S Ag S Sn S Ag S Zn S Ag S Sn S Ag S Zn S Ag S Sn S Ag S Zn S Ag S Sn S Ag S Zn S Ag S Sn S Ag S Zn S Ag S Sn S Ag S Zn S Ag S Sn S Ag S Zn S Ag S Sn S Ag S Zn S Ag Cd S Cd S Cd S Cd S Cd S Cd S Cd S Cd S Cd S Cd S Cd S Cd S Cd S Cd S Cd S Cd S Cd S Cd S Cd S Cd S Cd S Cd S Cd S Cd S Cd S Cd S Cd S Cd S Cd S Cd S Cd S Cd S Cd S Cd S Cd S Cd S Cd S Cd S Cd S Cd S Cd S Cd S Cd S Cd S Cd S Cd S Cd S Cd S", "substrate_atoms": 112, "positions_from_the_learned_potential_A": [[-1.47, 4.01, 6.62], [-5.86, 2.15, 7.5], [-1.2, 0.05, 6.86], [-3.05, 8.39, 8.19], [-4.22, 6.18, 8.08], [-2.79, 4.42, 8.47], [-3.94, 2.34, 8.92], [-2.45, 0.23, 9.08], [-6.74, 8.51, 9.91], [-5.44, 6.47, 10.11], [-1.44, 4.55, 10.42], [-5.48, 2.52, 10.94], [-1.33, 0.4, 11.42], [-2.72, 8.68, 11.76], [-4.05, 6.78, 12.09], [-2.73, 4.69, 12.57], [-4.12, 2.64, 13.1], [-2.73, 0.69, 13.39], [-6.85, 8.92, 13.67], [-5.45, 6.87, 14.2], [-1.33, 4.77, 14.68], [-5.45, 2.87, 15.01], [-1.33, 0.97, 15.34], [-2.73, 9.06, 15.82], [-4.12, 7.02, 16.35], [-2.73, 5.06, 16.64], [-4.12, 3.11, 16.93], [-2.73, 1.06, 17.45], [-6.78, 9.15, 17.93], [-5.45, 7.25, 18.26], [-6.78, 5.35, 18.59], [-5.45, 3.25, 19.07], [-1.4, 1.2, 19.6], [-2.73, 9.44, 19.89], [-4.12, 7.48, 20.18], [-2.73, 5.44, 20.7], [-4.05, 3.34, 21.18], [-2.73, 1.44, 21.51], [-6.78, 9.72, 21.84], [-5.45, 7.62, 22.33], [-6.85, 5.58, 22.85], [-5.45, 3.62, 23.14], [-1.42, 1.67, 23.41], [-2.73, 9.93, 23.99], [-4.13, 7.86, 24.48], [-2.84, 5.87, 24.72], [-4.11, 3.98, 25.11], [-2.73, 1.87, 25.55], [-9.79, 0.1, 26.21], [-5.75, 8.21, 26.29], [-6.67, 5.98, 26.56], [-4.98, 4.25, 27.75], [-1.88, 2.2, 27.9], [-2.39, 9.87, 27.98], [-4.56, 8.71, 28.3], [-3.14, 6.56, 28.13], [-6.92, 4.01, 6.62], [-0.41, 2.15, 7.5], [-6.65, 0.05, 6.86], [-8.5, 8.39, 8.19], [1.23, 6.18, 8.08], [-8.24, 4.42, 8.47], [-9.39, 2.34, 8.92], [-7.9, 0.23, 9.08], [-1.29, 8.51, 9.91], [0.01, 6.47, 10.11], [-6.89, 4.55, 10.42], [-0.03, 2.52, 10.94], [-6.78, 0.4, 11.42], [-8.17, 8.68, 11.76], [1.4, 6.78, 12.09], [-8.18, 4.69, 12.57], [-9.57, 2.64, 13.1], [-8.18, 0.69, 13.39], [-1.4, 8.92, 13.67], [0.0, 6.87, 14.2], [-6.78, 4.77, 14.68], [0.0, 2.87, 15.01], [-6.78, 0.97, 15.34], [-8.18, 9.06, 15.82], [1.33, 7.02, 16.35], [-8.18, 5.06, 16.64], [-9.57, 3.11, 16.93], [-8.18, 1.06, 17.45], [-1.33, 9.15, 17.93], [0.0, 7.25, 18.26], [-1.33, 5.35, 18.59], [0.0, 3.25, 19.07], [-6.85, 1.2, 19.6], [-8.18, 9.44, 19.89], [1.33, 7.48, 20.18], [-8.18, 5.44, 20.7], [-9.5, 3.34, 21.18], [-8.18, 1.44, 21.51], [-1.33, 9.72, 21.84], [0.0, 7.62, 22.33], [-1.4, 5.58, 22.85], [0.0, 3.62, 23.14], [-6.91, 1.72, 23.48], [-8.15, 9.84, 23.98], [1.56, 7.6, 24.29], [-8.12, 5.69, 24.77], [-9.39, 3.76, 25.08], [-7.76, 1.71, 26.11], [-1.19, 9.79, 25.99], [0.12, 7.81, 26.19], [-1.38, 5.93, 26.59], [-0.26, 3.48, 26.71], [-5.84, 1.85, 27.67], [-0.47, 0.37, 28.05], [1.65, 8.06, 28.03], [-8.21, 5.62, 28.49], [-1.04, 1.78, 48.65], [-6.57, 8.66, 49.38], [-8.59, 7.83, 48.15], [0.65, 9.8, 48.0], [-10.0, 2.76, 45.56], [-4.79, 9.81, 45.66], [-6.9, 9.09, 44.45], [-0.33, 0.86, 44.46], [-0.77, 1.45, 42.04], [-6.46, 8.5, 42.02], [-8.61, 7.82, 40.85], [0.69, 9.77, 40.86], [-9.97, 2.72, 38.43], [-4.76, 9.77, 38.42], [-6.9, 9.09, 37.24], [-0.33, 0.86, 37.26], [-0.77, 1.45, 34.83], [-6.46, 8.5, 34.82], [-8.61, 7.81, 33.66], [0.68, 9.76, 33.63], [-10.06, 2.79, 31.19], [-4.51, 9.88, 31.44], [-6.51, 8.93, 30.34], [-0.1, 0.57, 30.32], [-1.72, 9.42, 48.65], [0.93, 6.11, 49.38], [-1.1, 5.28, 48.15], [-2.75, 7.25, 48.0], [-2.5, 0.21, 45.56], [-8.19, 7.27, 45.66], [0.59, 6.54, 44.45], [-1.01, 8.5, 44.46], [-1.45, 9.09, 42.04], [1.03, 5.95, 42.02], [-1.11, 5.27, 40.85], [-2.72, 7.23, 40.86], [-2.47, 0.18, 38.43], [-8.17, 7.22, 38.42], [0.59, 6.54, 37.24], [-1.01, 8.5, 37.26], [-1.45, 9.09, 34.83], [1.03, 5.95, 34.82], [-1.09, 5.23, 33.6], [-2.7, 7.2, 33.65], [-2.51, 0.1, 31.18], [-8.08, 7.18, 31.26], [0.49, 6.87, 30.08], [-1.32, 8.71, 29.85], [-8.53, 4.33, 48.65], [-5.88, 1.02, 49.38], [-7.91, 0.19, 48.15], [-9.57, 2.16, 48.0], [-6.59, 5.31, 45.56], [-4.11, 2.17, 45.66], [-6.22, 1.45, 44.45], [-7.83, 3.41, 44.46], [-8.26, 4.0, 42.04], [-5.78, 0.86, 42.02], [-7.92, 0.18, 40.85], [-9.53, 2.13, 40.86], [-6.56, 5.27, 38.43], [-4.08, 2.13, 38.42], [-6.22, 1.45, 37.24], [-7.83, 3.41, 37.26], [-8.26, 4.0, 34.83], [-5.78, 0.86, 34.82], [-7.98, 0.25, 33.76], [-9.58, 2.2, 33.63], [-6.59, 5.08, 31.3], [-4.09, 2.07, 31.25], [-6.39, 1.68, 30.09], [-8.08, 3.61, 29.92], [-5.12, 6.87, 48.65], [-2.48, 3.57, 49.38], [-4.5, 2.73, 48.15], [-6.16, 4.7, 48.0], [-3.18, 7.85, 45.56], [-0.7, 4.72, 45.66], [-2.81, 4.0, 44.45], [-4.42, 5.95, 44.46], [-4.86, 6.54, 42.04], [-2.37, 3.4, 42.02], [-4.52, 2.72, 40.85], [-6.12, 4.68, 40.86], [-3.15, 7.81, 38.43], [-0.67, 4.68, 38.42], [-2.81, 4.0, 37.24], [-4.42, 5.95, 37.26], [-4.86, 6.54, 34.83], [-2.37, 3.4, 34.82], [-4.48, 2.68, 33.64], [-6.1, 4.64, 33.71], [-3.2, 7.65, 31.23], [-0.68, 4.85, 31.08], [-2.65, 3.65, 29.9], [-4.37, 5.58, 30.09]], "relaxed_positions_A": [[-1.47, 4.01, 6.62], [-5.86, 2.15, 7.5], [-1.2, 0.05, 6.86], [-3.05, 8.39, 8.19], [-4.22, 6.18, 8.08], [-2.79, 4.42, 8.47], [-3.94, 2.34, 8.92], [-2.45, 0.23, 9.08], [-6.74, 8.51, 9.91], [-5.44, 6.47, 10.11], [-1.44, 4.55, 10.42], [-5.48, 2.52, 10.94], [-1.33, 0.4, 11.42], [-2.72, 8.68, 11.76], [-4.05, 6.78, 12.09], [-2.73, 4.69, 12.57], [-4.12, 2.64, 13.1], [-2.73, 0.69, 13.39], [-6.85, 8.92, 13.67], [-5.45, 6.87, 14.2], [-1.33, 4.77, 14.68], [-5.45, 2.87, 15.01], [-1.33, 0.97, 15.34], [-2.73, 9.06, 15.82], [-4.12, 7.02, 16.35], [-2.73, 5.06, 16.64], [-4.12, 3.11, 16.93], [-2.73, 1.06, 17.45], [-6.78, 9.15, 17.93], [-5.45, 7.25, 18.26], [-6.78, 5.35, 18.59], [-5.45, 3.25, 19.07], [-1.4, 1.2, 19.6], [-2.73, 9.44, 19.89], [-4.12, 7.48, 20.18], [-2.73, 5.44, 20.7], [-4.05, 3.34, 21.18], [-2.73, 1.44, 21.51], [-6.78, 9.72, 21.84], [-5.45, 7.62, 22.33], [-6.85, 5.58, 22.85], [-5.45, 3.62, 23.14], [-1.42, 1.68, 23.42], [-2.74, 9.94, 23.96], [-4.12, 7.86, 24.48], [-2.84, 5.85, 24.71], [-4.12, 3.98, 25.12], [-2.74, 1.88, 25.55], [-9.78, 0.12, 26.22], [-5.74, 8.22, 26.26], [-6.67, 5.99, 26.55], [-4.99, 4.26, 27.74], [-1.89, 2.2, 27.9], [-2.4, 9.87, 27.97], [-4.56, 8.7, 28.29], [-3.16, 6.53, 28.12], [-6.92, 4.01, 6.62], [-0.41, 2.15, 7.5], [-6.65, 0.05, 6.86], [-8.5, 8.39, 8.19], [1.23, 6.18, 8.08], [-8.24, 4.42, 8.47], [-9.39, 2.34, 8.92], [-7.9, 0.23, 9.08], [-1.29, 8.51, 9.91], [0.01, 6.47, 10.11], [-6.89, 4.55, 10.42], [-0.03, 2.52, 10.94], [-6.78, 0.4, 11.42], [-8.17, 8.68, 11.76], [1.4, 6.78, 12.09], [-8.18, 4.69, 12.57], [-9.57, 2.64, 13.1], [-8.18, 0.69, 13.39], [-1.4, 8.92, 13.67], [0.0, 6.87, 14.2], [-6.78, 4.77, 14.68], [0.0, 2.87, 15.01], [-6.78, 0.97, 15.34], [-8.18, 9.06, 15.82], [1.33, 7.02, 16.35], [-8.18, 5.06, 16.64], [-9.57, 3.11, 16.93], [-8.18, 1.06, 17.45], [-1.33, 9.15, 17.93], [0.0, 7.25, 18.26], [-1.33, 5.35, 18.59], [0.0, 3.25, 19.07], [-6.85, 1.2, 19.6], [-8.18, 9.44, 19.89], [1.33, 7.48, 20.18], [-8.18, 5.44, 20.7], [-9.5, 3.34, 21.18], [-8.18, 1.44, 21.51], [-1.33, 9.72, 21.84], [0.0, 7.62, 22.33], [-1.4, 5.58, 22.85], [0.0, 3.62, 23.14], [-6.92, 1.73, 23.5], [-8.14, 9.85, 23.98], [1.56, 7.62, 24.29], [-8.13, 5.69, 24.76], [-9.41, 3.77, 25.09], [-7.76, 1.74, 26.09], [-1.19, 9.8, 25.99], [0.12, 7.82, 26.19], [-1.37, 5.94, 26.61], [-0.26, 3.48, 26.72], [-5.84, 1.87, 27.67], [-0.47, 0.37, 28.06], [1.66, 8.06, 28.02], [-8.18, 5.56, 28.47], [-1.04, 1.79, 48.65], [-6.57, 8.67, 49.39], [-8.59, 7.83, 48.16], [0.65, 9.81, 48.01], [-10.0, 2.77, 45.57], [-4.79, 9.82, 45.66], [-6.9, 9.1, 44.46], [-0.33, 0.87, 44.47], [-0.77, 1.46, 42.04], [-6.46, 8.51, 42.03], [-8.61, 7.82, 40.86], [0.69, 9.78, 40.87], [-9.97, 2.73, 38.44], [-4.76, 9.78, 38.43], [-6.9, 9.1, 37.25], [-0.33, 0.87, 37.27], [-0.77, 1.46, 34.84], [-6.46, 8.51, 34.83], [-8.61, 7.83, 33.66], [0.68, 9.77, 33.64], [-10.08, 2.79, 31.2], [-4.52, 9.88, 31.45], [-6.51, 8.93, 30.31], [-0.1, 0.57, 30.34], [-1.72, 9.43, 48.65], [0.93, 6.12, 49.39], [-1.1, 5.29, 48.16], [-2.75, 7.26, 48.01], [-2.5, 0.22, 45.57], [-8.19, 7.27, 45.66], [0.59, 6.55, 44.46], [-1.01, 8.51, 44.47], [-1.45, 9.1, 42.04], [1.03, 5.96, 42.03], [-1.11, 5.28, 40.86], [-2.72, 7.24, 40.87], [-2.47, 0.18, 38.44], [-8.17, 7.23, 38.43], [0.59, 6.55, 37.25], [-1.01, 8.51, 37.27], [-1.45, 9.1, 34.84], [1.03, 5.96, 34.83], [-1.09, 5.24, 33.6], [-2.7, 7.2, 33.66], [-2.52, 0.1, 31.17], [-8.08, 7.19, 31.26], [0.5, 6.86, 30.04], [-1.32, 8.7, 29.84], [-8.53, 4.34, 48.65], [-5.88, 1.03, 49.39], [-7.91, 0.19, 48.16], [-9.57, 2.17, 48.01], [-6.59, 5.32, 45.57], [-4.11, 2.18, 45.66], [-6.22, 1.46, 44.46], [-7.83, 3.42, 44.47], [-8.26, 4.0, 42.04], [-5.78, 0.87, 42.03], [-7.92, 0.18, 40.86], [-9.53, 2.14, 40.87], [-6.56, 5.28, 38.44], [-4.08, 2.14, 38.43], [-6.22, 1.46, 37.25], [-7.83, 3.42, 37.27], [-8.26, 4.0, 34.84], [-5.78, 0.87, 34.83], [-7.98, 0.26, 33.76], [-9.58, 2.21, 33.64], [-6.6, 5.1, 31.32], [-4.09, 2.07, 31.25], [-6.39, 1.67, 30.09], [-8.08, 3.6, 29.95], [-5.12, 6.88, 48.65], [-2.48, 3.58, 49.39], [-4.5, 2.74, 48.16], [-6.16, 4.71, 48.01], [-3.19, 7.86, 45.57], [-0.7, 4.73, 45.66], [-2.81, 4.0, 44.46], [-4.42, 5.96, 44.47], [-4.86, 6.55, 42.04], [-2.37, 3.41, 42.03], [-4.52, 2.73, 40.86], [-6.12, 4.69, 40.87], [-3.15, 7.82, 38.44], [-0.67, 4.69, 38.43], [-2.81, 4.0, 37.25], [-4.42, 5.96, 37.27], [-4.86, 6.55, 34.84], [-2.37, 3.41, 34.83], [-4.48, 2.69, 33.65], [-6.1, 4.65, 33.72], [-3.2, 7.66, 31.22], [-0.68, 4.85, 31.08], [-2.66, 3.67, 29.88], [-4.38, 5.59, 30.11]], "largest_force_eV_per_A": 0.039}, "run_times": ["structure search with the learned potential PET-MAD and D3 (208 atoms): 340 s on 16 vCPUs (AMD EPYC).", "r²SCAN+rVV10 potentials and edges of a bulk crystal in our DFT code, 2 runs (4 to 8 atoms): 5 s each on 16 vCPUs (AMD EPYC, Intel Xeon).", "HSE06 band edges of a bulk crystal in our DFT code, 2 runs (4 to 8 atoms): 12 to 23 s each on 16 vCPUs (AMD EPYC, Intel Xeon).", "r²SCAN+rVV10 relaxation of a slab in our DFT code, 5 runs (96 to 208 atoms): 37 to 617 s each on 16 vCPUs (AMD EPYC, Intel Xeon).", "r²SCAN+rVV10 single point of a slab in our DFT code, 5 runs (96 to 208 atoms): 39 to 373 s each on 16 vCPUs (AMD EPYC, Intel Xeon)."]}